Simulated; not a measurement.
{"formula": "Ra2AuInO4", "space_group": "P4/mmm", "property": "Bader charges", "method": {"name": "r²SCAN, with Bader's analysis of the density", "program": "our DFT code", "known_error": "In our tests on over 100 crystals, our DFT code's and VASP's mean charges of an element differed by 0.01 e in the median, and by about 0.3 e at most, in perchlorates, where our DFT code's match a calculation with all the electrons."}, "notes": ["Sites are numbered by element in the order of the structure's list, and are given only where an element's atoms differ by 0.05 e or more.", "A Bader charge is not an oxidation state: in a salt it's usually smaller, and in an alloy it also counts how the atoms share the space.", "Our own script averages the atoms' charges, and gives any maximum of the density on a bond between two like atoms of a non-metal or metalloid to those atoms.", "The values leave out spin–orbit coupling.", "The remaining notes are on the crystal's structure and ground state.", "Nearly all the compounds of Ra from which the hull is built are copies of like elements' compounds, so a missing competing phase is likelier than usual.", "The gap of an oxide of Zn, Cd, In or tetravalent Sn in r²SCAN is often half the real one."], "values": {"mean_charges_e": {"Ra": 1.59, "Au": 0.15, "In": 1.96, "O": -1.32}, "charges_of_unlike_sites_e": {"O1": -1.39, "O2": -1.26}, "mean_basin_volumes_Å3": {"Ra": 27.9, "Au": 31.1, "In": 11.0, "O": 13.7}}, "structure": {"cell": {"a": 4.221, "c": 8.567}, "sites": [["Ra", "2g", 0, 0, 0.2691], ["Au", "1c", 0.5, 0.5, 0], ["In", "1d", 0.5, 0.5, 0.5], ["O", "2e", 0, 0.5, 0.5], ["O", "2h", 0.5, 0.5, 0.234]], "relaxed_in": "r²SCAN", "starting_structure": "a guess, made by putting other elements into another crystal's structure, with its cell estimated from like compounds, by learned potentials and a fit to DFT's volumes"}, "ground_state": {"method": "r²SCAN", "program": "our DFT code", "energy_above_hull_meV_per_atom": 0, "magnetic_order": "none"}, "run_times": {"this_property": ["Our DFT code, r²SCAN single point with Bader charges (8 atoms, 294 k-points): 17 s on 4 vCPUs (Intel Xeon)."]}}